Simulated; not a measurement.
{"formula": "KCmSiS4", "space_group": "P2_1", "property": "effective masses", "method": {"name": "r²SCAN+rVV10 without spin–orbit coupling or phonons, as the bare bands' conductivity masses, averaged over each edge's carriers at 300 K", "program": "The DFT code and BoltzTraP2 26.3.1", "known_error": "We have no test on magnets or on bands as narrow as its electrons', whose masses depend strongly on the functional, and whose real carriers often hop as small polarons."}, "notes": ["A carrier's mass is the harmonic mean over directions.", "The distance to the next band is the least at one k-point, among the states within 0.1 eV of the edge.", "The moments are held in their order, which a real crystal may have lost at 300 K. Another order, even of nearly the same energy, can halve or double a heavy mass.", "Values are capped at 50 mₑ. A heavier mass is only rough, and the interpolation's noise can make it far too light.", "In reality an actinide's 5f bands are much changed by spin–orbit coupling and by correlation, which are left out, so the figures for any edge that is made of them are only a rough guide.", "Coordinates of k are in the reciprocal axes of the conventional cell.", "The remaining notes are on the crystal's structure and ground state.", "Nearly all the compounds of Cm from which the hull is built are copies of like elements' compounds, so a missing competing phase is likelier than usual.", "The gap in r²SCAN+rVV10 is typically 20 to 30% too narrow, by our tests.", "With spin–orbit coupling a gap in r²SCAN+rVV10 is usually too narrow, so it needn't be nearer the real one than the gap without.", "r²SCAN+rVV10 can choose the wrong magnetic order, or give one to a crystal that really has none."], "caution": "Some of these results are doubtful; see the notes after them.", "values": {"electron_mass_mₑ": 18, "electron_masses_by_direction_mₑ": {"at 9° from a": 9.2, "at 9° from the normal to the ab plane": 22, "along b": "over 50"}, "electron_density_of_states_mass_mₑ": 11, "effective_density_of_conduction_states_at_300_K_per_cm3": 9.1e+20, "conduction_bottom_at": "zone-boundary point k = (0.5, 0.5, 0)", "distance_to_the_next_conduction_band_of_its_spin_eV": 0.01, "hole_mass_mₑ": 1.8, "hole_masses_by_direction_mₑ": {"along b": 0.73, "at 16° from [10−1]": 4.4, "along [101]": 14}, "hole_density_of_states_mass_mₑ": 3.6, "effective_density_of_valence_states_at_300_K_per_cm3": 1.7e+20, "valence_top_at": "zone-boundary point k = (0.5, 0, −0.5)", "distance_to_the_next_valence_band_of_its_spin_eV": 0.05}, "structure": {"cell": {"a": 6.439, "b": 6.601, "c": 8.519, "beta": 107.8}, "sites": [["K", "2a", 0.2279, 0, 0.4341], ["Cm", "2a", 0.2705, 0.0173, 0.9488], ["Si", "2a", 0.2835, 0.4849, 0.1826], ["S", "2a", 0.0899, 0.4411, 0.9334], ["S", "2a", 0.0883, 0.4848, 0.3393], ["S", "2a", 0.4802, 0.7498, 0.2134], ["S", "2a", 0.4799, 0.7496, 0.7706]], "relaxed_in": "r²SCAN+rVV10", "starting_structure": "a guess, made by putting other elements into another crystal's structure, with its cell estimated from like compounds, by learned potentials and a fit to DFT's volumes"}, "ground_state": {"method": "r²SCAN+rVV10", "program": "dft", "energy_above_hull_meV_per_atom": 0, "magnetic_order": "antiferromagnetic"}, "notes_on_the_results": {"notes": ["Electrons, whose edge lies at the zone-boundary point k = (0.5, 0.5, 0): 9.17 mₑ at 9° from a, 22.3 at 9° from the normal to the ab plane and 65 along b, with a harmonic mean of 17.7. Their density-of-states mass, with all bands and valleys, is 11.0 mₑ. At the edge's own wavevector, the next band of its spin lies 0.15 eV higher. Among the states within 0.1 eV of the edge, that vertical distance falls to about 0.01 eV.", "HSE06 puts the conduction bottom at zone-boundary point k = (0.5, 0, 0), so the electrons' masses may differ from these."]}, "run_times": {"this_property": ["r²SCAN+rVV10 single point with band energies, 6 runs (14 atoms, 120 k-points, spin-polarised): from 1.8 min (bands at 1 k-point) to 4.3 min (bands at 320 k-points) on 16 vCPUs (Intel Xeon), summing to 17 min.", "BoltzTraP2, band interpolation and Boltzmann transport (14 atoms, 24 bands, 614 irreducible k-points): 13 s on 4 vCPUs (AMD EPYC).", "Together these used 4.6 vCPU-hours."]}}